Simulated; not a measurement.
{"series": "Adsorption of the compounds MCl4 on Si(100)-(2×1), with one Br on each dimer atom", "what_changes": "the central atom M", "about": "These values are gathered from the members' own records, and the series may have further members that aren't given here. A pair of members is compared in the methods that have both. The methods disagree on it if two put it in opposite orders, each by more than any stated margin, and it's otherwise too close to tell if one is within that margin. Signs are counted likewise. A percentage is null where the mean size is within the margin. Agreement between methods doesn't show that they're right.", "quantities": [{"quantity": "adsorption energy, in eV", "methods_and_checks": ["Plane-wave PAW DFT, with one adsorbate in a periodic slab's cell. A learned potential proposed the poses, r²SCAN+rVV10 relaxed the best, and the other functionals took its lowest structure, which they relaxed again on metals and left as it was elsewhere, so another form may be lower in them. Each value is for the lowest structure found in which the adsorbate stays whole, counted from the clean slab and the free adsorbate, and is negative for binding. A member that reacted in every start, or in effect in its lowest structure, is missing. Reactions weren't searched for and no barrier was calculated, so a member with no remark on a lower product may be only metastable too. Members can also differ in their cell, as each one's coverage shows, and unlike surfaces in their slab's thickness and in how fully they're ended."], "members": [{"member": "SiCl4", "note": "0.8 per nm²; no bond to the surface; its class is unchecked against measurements", "r²SCAN+rVV10": -0.31, "rev-vdW-DF2": -0.27, "RPBE-D3": -0.28, "HSE06-D3": -0.39, "ωB97M-V": -0.35}, {"member": "ZrCl4", "note": "0.8 per nm²; no bond to the surface; its class is unchecked against measurements", "r²SCAN+rVV10": -0.37, "rev-vdW-DF2": -0.31, "RPBE-D3": -0.32, "HSE06-D3": -0.5, "ωB97M-V": -0.43}, {"member": "HfCl4", "note": "0.8 per nm²; no bond to the surface; its class is unchecked against measurements", "r²SCAN+rVV10": -0.37, "rev-vdW-DF2": -0.31, "RPBE-D3": -0.32, "HSE06-D3": -0.49, "ωB97M-V": -0.42}], "agreement": {"margin": 0.05, "all methods": {"on_each_member's_sign": {"agree": 3, "disagree": 0}, "on_each_pair's_order": {"agree": 0, "disagree": 0, "too_close_to_tell": 3}}, "rev-vdW-DF2 against r²SCAN+rVV10": {"on_each_member's_sign": {"agree": 3, "disagree": 0}, "on_each_pair's_order": {"agree": 0, "disagree": 0, "too_close_to_tell": 3}, "mean_difference": 0.0533, "mean_absolute_difference_as_percent_of_the_mean_size": 15.2, "mean_absolute_difference_in_changes_between_members_as_percent_of_their_mean_size": null}, "RPBE-D3 against r²SCAN+rVV10": {"on_each_member's_sign": {"agree": 3, "disagree": 0}, "on_each_pair's_order": {"agree": 0, "disagree": 0, "too_close_to_tell": 3}, "mean_difference": 0.0433, "mean_absolute_difference_as_percent_of_the_mean_size": 12.4, "mean_absolute_difference_in_changes_between_members_as_percent_of_their_mean_size": null}, "HSE06-D3 against r²SCAN+rVV10": {"on_each_member's_sign": {"agree": 3, "disagree": 0}, "on_each_pair's_order": {"agree": 2, "disagree": 0, "too_close_to_tell": 1}, "mean_difference": -0.11, "mean_absolute_difference_as_percent_of_the_mean_size": 31.4, "mean_absolute_difference_in_changes_between_members_as_percent_of_their_mean_size": null}, "ωB97M-V against r²SCAN+rVV10": {"on_each_member's_sign": {"agree": 3, "disagree": 0}, "on_each_pair's_order": {"agree": 2, "disagree": 0, "too_close_to_tell": 1}, "mean_difference": -0.05, "mean_absolute_difference_as_percent_of_the_mean_size": 14.3, "mean_absolute_difference_in_changes_between_members_as_percent_of_their_mean_size": null}}}]}